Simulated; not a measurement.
{"series": "Adsorption of fluorinating gases on a free monolayer of MoS₂", "what_changes": "the gas", "about": "These values are gathered from the members' own records, and the series may have further members that aren't given here. A pair of members is compared in the methods that have both. The methods disagree on it if two put it in opposite orders, each by more than any stated margin, and it's otherwise too close to tell if one is within that margin. Signs are counted likewise. A percentage is null where the mean size is within the margin. Agreement between methods doesn't show that they're right.", "quantities": [{"quantity": "adsorption energy, in eV", "methods_and_checks": ["Plane-wave PAW DFT, with one adsorbate in a periodic slab's cell. A learned potential proposed the poses, r²SCAN+rVV10 relaxed the best, and the other functionals took its lowest structure, which they relaxed again on metals and left as it was elsewhere, so another form may be lower in them. Each value is for the lowest structure found in which the adsorbate stays whole, counted from the clean slab and the free adsorbate, and is negative for binding. A member that reacted in every start, or in effect in its lowest structure, is missing. Reactions weren't searched for and no barrier was calculated, so a member with no remark on a lower product may be only metastable too. Members can also differ in their cell, as each one's coverage shows, and unlike surfaces in their slab's thickness and in how fully they're ended."], "members": [{"member": "HF", "note": "0.7 per nm²; hydrogen-bonded; its class is unchecked against measurements", "r²SCAN+rVV10": -0.16, "rev-vdW-DF2": -0.14, "RPBE-D3": -0.14, "HSE06-D3": -0.16, "ωB97M-V": -0.13}, {"member": "NF3", "note": "0.7 per nm²; no bond to the surface; its class is unchecked against measurements", "r²SCAN+rVV10": -0.17, "rev-vdW-DF2": -0.15, "RPBE-D3": -0.11, "HSE06-D3": -0.16, "ωB97M-V": -0.19}, {"member": "SF4", "note": "0.7 per nm²; no bond to the surface; its class is unchecked against measurements", "r²SCAN+rVV10": -0.28, "rev-vdW-DF2": -0.24, "RPBE-D3": -0.24, "HSE06-D3": -0.34, "ωB97M-V": -0.28}, {"member": "SF6", "note": "0.7 per nm²; no bond to the surface; its class is unchecked against measurements", "r²SCAN+rVV10": -0.22, "rev-vdW-DF2": -0.18, "RPBE-D3": -0.2, "HSE06-D3": -0.26, "ωB97M-V": -0.25}, {"member": "ClF3", "note": "0.7 per nm²; no bond to the surface; its class is unchecked against measurements", "r²SCAN+rVV10": -0.38, "rev-vdW-DF2": -0.39, "RPBE-D3": -0.33, "HSE06-D3": -0.32, "ωB97M-V": -0.21}, {"member": "XeF2", "note": "0.7 per nm²; no bond to the surface; its class is unchecked against measurements", "r²SCAN+rVV10": -0.27, "rev-vdW-DF2": -0.23, "RPBE-D3": -0.25, "HSE06-D3": -0.36, "ωB97M-V": -0.3}], "agreement": {"margin": 0.05, "all methods": {"on_each_member's_sign": {"agree": 6, "disagree": 0}, "on_each_pair's_order": {"agree": 5, "disagree": 2, "too_close_to_tell": 8}}, "rev-vdW-DF2 against r²SCAN+rVV10": {"on_each_member's_sign": {"agree": 6, "disagree": 0}, "on_each_pair's_order": {"agree": 10, "disagree": 0, "too_close_to_tell": 5}, "mean_difference": 0.025, "mean_absolute_difference_as_percent_of_the_mean_size": 11.5, "mean_absolute_difference_in_changes_between_members_as_percent_of_their_mean_size": 22.3}, "RPBE-D3 against r²SCAN+rVV10": {"on_each_member's_sign": {"agree": 6, "disagree": 0}, "on_each_pair's_order": {"agree": 10, "disagree": 0, "too_close_to_tell": 5}, "mean_difference": 0.035, "mean_absolute_difference_as_percent_of_the_mean_size": 14.2, "mean_absolute_difference_in_changes_between_members_as_percent_of_their_mean_size": 20.9}, "HSE06-D3 against r²SCAN+rVV10": {"on_each_member's_sign": {"agree": 6, "disagree": 0}, "on_each_pair's_order": {"agree": 9, "disagree": 0, "too_close_to_tell": 6}, "mean_difference": -0.02, "mean_absolute_difference_as_percent_of_the_mean_size": 17.6, "mean_absolute_difference_in_changes_between_members_as_percent_of_their_mean_size": 67.6}, "ωB97M-V against r²SCAN+rVV10": {"on_each_member's_sign": {"agree": 6, "disagree": 0}, "on_each_pair's_order": {"agree": 6, "disagree": 2, "too_close_to_tell": 7}, "mean_difference": 0.02, "mean_absolute_difference_as_percent_of_the_mean_size": 18.9, "mean_absolute_difference_in_changes_between_members_as_percent_of_their_mean_size": 81.1}}}]}